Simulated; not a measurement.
{"material": "F-43m AlSb(110) on I-42d ZnGeP₂(110)", "family": "junctions of semiconductors and insulators", "design": {"substrate": "ZnGeP2", "film": "AlSb", "fit": 1}, "method": "One abrupt interface between two stoichiometric slabs in vacuum, at 0 K, with the film strained to the substrate. Indices are on the axes of each space group's standard setting. Each crystal was relaxed beforehand in r²SCAN+rVV10 in VASP. The learned potential PET-MAD ranked its faces and endings, and with D3 chose the arrangement, and but for magnetic metals and some other magnets set the film's thinning and inner displacements and each slab's far face, which DFT holds as they are. r²SCAN+rVV10 in our DFT code (PAW, 480 eV, dipole correction) relaxed up to 6 Å on each side of the interface, and the same atoms of each slab alone, for up to three pairs of endings. The values are those of the pair with the highest work of separation less the cost of its two cuts, which is the potential's less what the bare slabs gain in DFT. Band edges are those of the unstrained bulk crystals in HSE06, plus any spin–orbit shift from r²SCAN in VASP, lined up by the atoms' potentials in each slab's middle, and followed to the interface along any field there.", "check_against_measurements": {"summary": "The valence offsets were compared with published measurements on 103 pairs, whatever face was measured, and the conduction offsets on 40, many of them derived from measured gaps. They were 0.91 and 0.93 eV off (root mean square). Half of the valence offsets were within 0.38 eV, but 19 missed by over 1 eV, and the worst by 3.9 eV. Sorted afterwards, those with a face that is said to be made neutral by a partly filled plane, or with a warning of a field, did no better than predicting no change, and those with a gap of over 6 eV were about 1.2 eV off. The work and the dipole are unchecked. About a fifth of the library was added after this comparison: most of its magnets, ordered alloys and semimetals, every crystal of over 24 atoms, and those with Pr, Nd or a noble gas.", "properties": {"valence offset": {"bar": "missed, with a mean error in a change of 0.92 eV, against a bar of 0.35 and 1.76 for predicting no change", "least_change_taken_as_resolved": "0.95 eV"}, "conduction offset": {"bar": "missed, with a mean error in a change of 0.70 eV, against a bar of 0.35 and 1.42 for predicting no change", "least_change_taken_as_resolved": "0.95 eV"}}}, "known_limit": "Our DFT code often warns that a k-mesh, which is shifted off Γ, lacks the crystal's symmetry. For 107 bulk crystals with that warning, the HSE06 gaps were within 0.1 eV of VASP's. Its effect on the slabs is untested.", "warnings": ["Nothing tests how far the two crystals would react in time, or whether this interface could be grown. Other faces, endings or oxygen contents can give very different values."], "substrate": {"formula": "ZnGeP2", "space_group": "I-42d", "lattice_lengths_A": [5.432, 5.432, 10.681], "face": "(110)", "cells_in_the_ending": 1, "outer_planes_before_relaxing": "ZnGeP₂, ZnGeP₂ at 1.9 Å", "on_the_relaxed_bare_face": "each element's outermost atom lies at a depth of 0.0 Å for P, 0.7 Å for Zn and 0.7 Å for Ge", "hse06_gap_eV": 1.87, "r2scan_rvv10_gap_without_spin_orbit_coupling_eV": 1.39, "spin_orbit_coupling_included": true, "bare_ionisation_energy_eV": 5.69, "bare_electron_affinity_eV": 3.83}, "film": {"formula": "AlSb", "space_group": "F-43m", "lattice_lengths_A": [6.165, 6.165, 6.165], "face": "(110)", "cells_in_the_ending": 1, "outer_planes_before_relaxing": "AlSb, AlSb at 2.2 Å", "on_the_relaxed_bare_face": "each element's outermost atom lies at a depth of 0.0 Å for Sb and 0.8 Å for Al", "note": "The lattice lengths are the unstrained crystal's, and the bare levels the strained film's.", "hse06_gap_eV": 1.55, "r2scan_rvv10_gap_without_spin_orbit_coupling_eV": 1.45, "spin_orbit_coupling_included": true, "bare_ionisation_energy_eV": 5.1, "bare_electron_affinity_eV": 3.55}, "fit": "3 cells of AlSb(110) on 2 of ZnGeP₂(110), with [1-1-2] along [1-10], in 82.1 Å² and 162 atoms; the film is strained by +1.7% and +0.0% in the plane and −0.5% along its normal", "values": {"valence_offset_eV": 0.1, "conduction_offset_eV": -0.22, "work_of_separation_J_per_m2": 1.06, "shortest_distance_across_A": 2.36, "interface_dipole_eV": -0.5, "alignment": "between types I and II, as the two valence edges are nearly level"}, "standard_errors": {}, "definitions": {"valence_offset_eV": "The film's valence edge less the substrate's.", "conduction_offset_eV": "The film's conduction edge less the substrate's.", "work_of_separation_J_per_m2": "The energy to part the interface into two relaxed slabs, with the film still strained.", "shortest_distance_across_A": "The shortest distance between an atom of the substrate and one of the film.", "interface_dipole_eV": "How far joining raises the film's levels against the substrate's, from where a common vacuum level puts them."}, "search": ["the learned potential PET-MAD, with D3's dispersion, relaxed 32 placings, and has a work of separation of 1.08 J/m² for this one", "ZnGeP₂ ends, before relaxing and in one cell of its face, in ZnGeP₂, ZnGeP₂ at 1.9 Å", "AlSb ends, before relaxing and in one cell of its face, in AlSb, AlSb at 2.2 Å"], "other_endings": [], "bonding": "shortest distance across 2.36 Å (Al–P, the film's atom first); contacts within 1.17 times their covalent radii and 0.7 Å of both atoms' shortest: Al–P 2.4 per nm² at 2.36–2.41 Å, Al–Ge 2.4 per nm² at 2.47–2.68 Å, Sb–P 2.4 per nm² at 2.54–2.62 Å, Sb–Zn 1.2 per nm² at 2.60 Å", "structure": {"cell_A": [[4.486, 6.237, 0.0], [-8.672, 6.237, 0.0], [0.0, 0.0, 60.48]], "symbols": "P Zn Ge P P Zn Ge P P Zn Ge P P Zn Ge P P Zn Ge P P Zn Ge P P Zn Ge P P Zn Ge P P Zn Ge P P Zn Ge P P Zn Ge P P Zn Ge P P Zn Ge P P Zn Ge P P Zn Ge P P Zn Ge P P Zn Ge P P Zn Ge P P Zn Ge P P Zn Ge P P Zn Ge P P Zn Ge P P Zn Ge P P Zn Ge P Al Sb Al Sb Al Sb Al Sb Al Sb Al Sb Al Sb Al Sb Al Sb Al Sb Al Sb Al Sb Al Sb Al Sb Al Sb Al Sb Al Sb Al Sb Al Sb Al Sb Al Sb Al Sb Al Sb Al Sb Al Sb Al Sb Al Sb Al Sb Al Sb Al Sb Al Sb Al Sb Al Sb", "substrate_atoms": 96, "positions_from_the_learned_potential_A": [[-5.49, 8.64, 7.54], [-1.38, 3.27, 8.24], [-5.65, 6.55, 8.26], [-1.11, 5.59, 7.77], [2.27, 5.44, 9.76], [-6.38, 9.32, 9.67], [4.45, 6.24, 9.76], [0.05, 2.34, 9.82], [-1.04, 5.46, 11.7], [-5.4, 6.23, 11.73], [-1.04, 3.13, 11.72], [-5.34, 8.59, 11.71], [0.05, 2.35, 13.62], [0.0, 0.0, 13.63], [-6.43, 9.36, 13.63], [2.27, 5.44, 13.65], [-5.35, 8.56, 15.54], [-1.05, 3.12, 15.55], [-5.38, 6.24, 15.55], [-1.0, 5.47, 15.57], [2.29, 5.47, 17.46], [-6.43, 9.36, 17.47], [0.0, 0.0, 17.47], [0.03, 2.33, 17.49], [-1.02, 5.44, 19.38], [-5.38, 6.24, 19.39], [-1.05, 3.12, 19.39], [-5.34, 8.59, 19.41], [0.05, 2.35, 21.3], [0.0, 0.0, 21.31], [-6.43, 9.36, 21.31], [2.27, 5.44, 21.33], [-5.35, 8.56, 23.22], [-1.05, 3.12, 23.23], [-5.38, 6.24, 23.23], [-1.0, 5.47, 23.25], [2.24, 5.53, 25.18], [2.16, 3.19, 25.07], [-0.05, 0.05, 25.12], [-0.04, 2.38, 25.23], [-1.06, 5.48, 27.18], [1.22, 6.14, 27.28], [-1.13, 3.13, 27.21], [-5.32, 8.54, 26.83], [0.19, 2.05, 28.88], [-4.31, 12.18, 28.83], [-6.15, 8.92, 28.93], [2.27, 5.03, 29.14], [1.09, 8.64, 7.54], [-3.47, 9.51, 8.24], [0.93, 6.55, 8.26], [-7.69, 5.59, 7.77], [-4.31, 5.44, 9.76], [0.19, 9.32, 9.67], [-2.12, 6.24, 9.76], [-2.05, 8.58, 9.82], [-3.13, 11.7, 11.7], [1.18, 6.23, 11.73], [-3.14, 9.37, 11.72], [-3.25, 2.36, 11.71], [-2.05, 8.59, 13.62], [-2.09, 6.24, 13.63], [0.15, 9.36, 13.63], [-4.31, 5.44, 13.65], [1.22, 8.56, 15.54], [-3.14, 9.36, 15.55], [1.2, 6.24, 15.55], [-7.58, 5.47, 15.57], [-4.29, 5.47, 17.46], [0.15, 9.36, 17.47], [-2.09, 6.24, 17.47], [-2.06, 8.56, 17.49], [-3.11, 11.68, 19.38], [1.2, 6.24, 19.39], [-3.14, 9.36, 19.39], [-3.24, 2.35, 19.41], [-2.05, 8.59, 21.3], [-2.09, 6.24, 21.31], [0.15, 9.36, 21.31], [-4.31, 5.44, 21.33], [1.22, 8.56, 23.22], [-3.14, 9.36, 23.23], [1.2, 6.24, 23.23], [-7.58, 5.47, 23.25], [-4.24, 5.38, 25.08], [0.22, 9.28, 25.22], [-2.07, 6.2, 25.18], [-2.0, 8.52, 25.13], [-7.57, 5.45, 26.93], [-5.33, 6.22, 26.93], [-3.2, 9.4, 26.89], [1.19, 8.55, 27.26], [-2.15, 8.86, 28.88], [-2.26, 6.44, 29.02], [-4.35, 3.37, 29.1], [-4.44, 5.71, 28.99], [-0.76, 8.74, 52.16], [-1.25, 6.26, 52.94], [-2.53, 5.77, 50.64], [-4.69, 7.35, 50.52], [-0.33, 8.87, 48.37], [-1.1, 6.29, 48.41], [-2.55, 5.76, 46.22], [-4.72, 7.34, 46.22], [-0.31, 8.88, 44.05], [-1.08, 6.3, 44.05], [-2.55, 5.76, 41.89], [-4.72, 7.34, 41.89], [-0.31, 8.88, 39.72], [-1.08, 6.3, 39.72], [-2.55, 5.76, 37.55], [-4.72, 7.34, 37.55], [-0.35, 8.89, 35.45], [-1.05, 6.32, 35.45], [-2.52, 5.81, 33.3], [-4.75, 7.24, 33.09], [-0.37, 8.88, 31.4], [-0.99, 6.31, 31.26], [0.63, 4.58, 52.16], [0.14, 2.1, 52.94], [-1.13, 1.61, 50.64], [-3.3, 3.19, 50.52], [1.07, 4.72, 48.37], [0.29, 2.13, 48.41], [-1.16, 1.6, 46.22], [-3.32, 3.18, 46.22], [1.08, 4.72, 44.05], [0.32, 2.14, 44.05], [-1.16, 1.6, 41.89], [-3.32, 3.18, 41.89], [1.08, 4.72, 39.72], [0.32, 2.14, 39.72], [-1.16, 1.6, 37.55], [-3.32, 3.18, 37.55], [1.09, 4.72, 35.41], [0.35, 2.15, 35.39], [-1.22, 1.62, 33.31], [-3.28, 3.27, 33.39], [1.16, 4.84, 31.21], [0.51, 2.24, 31.41], [-6.64, 6.66, 52.16], [-2.65, 10.42, 52.94], [-3.92, 9.93, 50.64], [2.58, 5.27, 50.52], [-6.21, 6.79, 48.37], [-2.5, 10.45, 48.41], [-3.95, 9.92, 46.22], [2.56, 5.26, 46.22], [-6.19, 6.8, 44.05], [-2.47, 10.45, 44.05], [-3.95, 9.92, 41.89], [2.56, 5.26, 41.89], [-6.19, 6.8, 39.72], [-2.47, 10.45, 39.72], [-3.95, 9.92, 37.55], [2.56, 5.26, 37.55], [-6.19, 6.77, 35.34], [-2.51, 10.43, 35.31], [-4.01, 9.8, 33.14], [2.64, 5.28, 33.33], [-5.84, 6.86, 30.62], [-2.65, 10.47, 30.9]], "relaxed_positions_A": [[-5.49, 8.64, 7.54], [-1.38, 3.27, 8.24], [-5.65, 6.55, 8.26], [-1.11, 5.59, 7.77], [2.27, 5.44, 9.76], [-6.38, 9.32, 9.67], [4.45, 6.24, 9.76], [0.05, 2.34, 9.82], [-1.04, 5.46, 11.7], [-5.4, 6.23, 11.73], [-1.04, 3.13, 11.72], [-5.34, 8.59, 11.71], [0.05, 2.35, 13.62], [0.0, 0.0, 13.63], [-6.43, 9.36, 13.63], [2.27, 5.44, 13.65], [-5.35, 8.56, 15.54], [-1.05, 3.12, 15.55], [-5.38, 6.24, 15.55], [-1.0, 5.47, 15.57], [2.29, 5.47, 17.46], [-6.43, 9.36, 17.47], [0.0, 0.0, 17.47], [0.03, 2.33, 17.49], [-1.02, 5.44, 19.38], [-5.38, 6.24, 19.39], [-1.05, 3.12, 19.39], [-5.34, 8.59, 19.41], [0.05, 2.35, 21.3], [0.0, 0.0, 21.31], [-6.43, 9.36, 21.31], [2.27, 5.44, 21.33], [-5.35, 8.56, 23.22], [-1.05, 3.12, 23.23], [-5.38, 6.24, 23.23], [-1.0, 5.47, 23.25], [2.25, 5.53, 25.19], [2.16, 3.2, 25.06], [-0.04, 0.06, 25.12], [-0.04, 2.39, 25.24], [-1.05, 5.5, 27.18], [1.22, 6.15, 27.28], [-1.12, 3.15, 27.2], [-5.34, 8.55, 26.82], [0.18, 2.08, 28.91], [-4.41, 12.25, 28.73], [-6.15, 8.92, 28.94], [2.26, 5.01, 29.17], [1.09, 8.64, 7.54], [-3.47, 9.51, 8.24], [0.93, 6.55, 8.26], [-7.69, 5.59, 7.77], [-4.31, 5.44, 9.76], [0.19, 9.32, 9.67], [-2.12, 6.24, 9.76], [-2.05, 8.58, 9.82], [-3.13, 11.7, 11.7], [1.18, 6.23, 11.73], [-3.14, 9.37, 11.72], [-3.25, 2.36, 11.71], [-2.05, 8.59, 13.62], [-2.09, 6.24, 13.63], [0.15, 9.36, 13.63], [-4.31, 5.44, 13.65], [1.22, 8.56, 15.54], [-3.14, 9.36, 15.55], [1.2, 6.24, 15.55], [-7.58, 5.47, 15.57], [-4.29, 5.47, 17.46], [0.15, 9.36, 17.47], [-2.09, 6.24, 17.47], [-2.06, 8.56, 17.49], [-3.11, 11.68, 19.38], [1.2, 6.24, 19.39], [-3.14, 9.36, 19.39], [-3.24, 2.35, 19.41], [-2.05, 8.59, 21.3], [-2.09, 6.24, 21.31], [0.15, 9.36, 21.31], [-4.31, 5.44, 21.33], [1.22, 8.56, 23.22], [-3.14, 9.36, 23.23], [1.2, 6.24, 23.23], [-7.58, 5.47, 23.25], [-4.24, 5.39, 25.09], [0.22, 9.28, 25.21], [-2.07, 6.21, 25.18], [-2.0, 8.54, 25.14], [-7.57, 5.45, 26.93], [-5.32, 6.23, 26.95], [-3.21, 9.39, 26.91], [1.2, 8.56, 27.25], [-2.16, 8.86, 28.91], [-2.26, 6.44, 29.02], [-4.37, 3.35, 29.1], [-4.44, 5.7, 29.02], [-0.75, 8.71, 52.22], [-1.24, 6.23, 53.0], [-2.51, 5.74, 50.7], [-4.68, 7.32, 50.58], [-0.31, 8.85, 48.43], [-1.09, 6.26, 48.46], [-2.54, 5.73, 46.28], [-4.7, 7.31, 46.28], [-0.3, 8.85, 44.11], [-1.06, 6.27, 44.11], [-2.54, 5.73, 41.94], [-4.7, 7.31, 41.94], [-0.3, 8.85, 39.77], [-1.06, 6.27, 39.77], [-2.54, 5.73, 37.61], [-4.7, 7.31, 37.61], [-0.33, 8.86, 35.5], [-1.05, 6.29, 35.49], [-2.51, 5.78, 33.35], [-4.75, 7.21, 33.13], [-0.3, 8.84, 31.41], [-0.99, 6.28, 31.28], [0.65, 4.55, 52.22], [0.16, 2.07, 53.0], [-1.12, 1.59, 50.7], [-3.28, 3.16, 50.58], [1.08, 4.69, 48.43], [0.31, 2.1, 48.46], [-1.14, 1.57, 46.28], [-3.31, 3.15, 46.28], [1.1, 4.69, 44.11], [0.33, 2.11, 44.11], [-1.14, 1.57, 41.94], [-3.31, 3.15, 41.94], [1.1, 4.69, 39.77], [0.33, 2.11, 39.77], [-1.14, 1.57, 37.61], [-3.31, 3.15, 37.61], [1.1, 4.7, 35.46], [0.36, 2.12, 35.45], [-1.21, 1.59, 33.37], [-3.27, 3.23, 33.44], [1.19, 4.84, 31.26], [0.5, 2.21, 31.42], [-6.63, 6.63, 52.22], [-2.63, 10.39, 53.0], [-3.91, 9.9, 50.7], [2.6, 5.24, 50.58], [-6.19, 6.77, 48.43], [-2.48, 10.42, 48.46], [-3.94, 9.89, 46.28], [2.57, 5.23, 46.28], [-6.18, 6.77, 44.11], [-2.46, 10.42, 44.11], [-3.94, 9.89, 41.94], [2.57, 5.23, 41.94], [-6.18, 6.77, 39.77], [-2.46, 10.42, 39.77], [-3.94, 9.89, 37.61], [2.57, 5.23, 37.61], [-6.17, 6.74, 35.38], [-2.5, 10.4, 35.37], [-3.99, 9.76, 33.19], [2.66, 5.25, 33.39], [-5.82, 6.86, 30.62], [-2.55, 10.42, 30.98]], "largest_force_eV_per_A": 0.015}, "run_times": ["structure search with the learned potential PET-MAD and D3 (162 atoms): 251 s on 16 vCPUs (AMD EPYC).", "r²SCAN+rVV10 potentials and edges of a bulk crystal in our DFT code, 2 runs (2 to 8 atoms): 5 to 8 s each on 16 vCPUs (AMD EPYC).", "HSE06 band edges of a bulk crystal in our DFT code, 2 runs (2 to 8 atoms): 15 to 21 s each on 16 vCPUs (AMD EPYC).", "r²SCAN+rVV10 relaxation of a slab in our DFT code, 3 runs (66 to 162 atoms): 50 to 626 s each on 16 vCPUs (AMD EPYC, Intel Xeon).", "r²SCAN+rVV10 single point of a slab in our DFT code, 3 runs (66 to 162 atoms): 40 to 184 s each on 16 vCPUs (AMD EPYC, Intel Xeon)."]}